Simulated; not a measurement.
{"formula": "TiPd2Pt3", "space_group": "Cmmm", "property": "orbital make-up of the electronic states", "method": {"name": "r²SCAN, with Löwdin's projections of the states", "program": "our DFT code", "known_error": "In our tests on 61 crystals, our DFT code and VASP agreed within 0.05 eV on a centre and 1 point on a share nine times in ten, but another choice of orbitals often changes a share by 10 to 60% of itself, and typically moves a centre by 0.1 eV, or by 0.3 for an early metal's d and 0.7 for a metal's p."}, "notes": ["Our DFT code projects the states on free atoms' orbitals, made orthogonal by Löwdin's method, and our own script averages over energy, so counts and shares are approximate.", "A shell's centre is the mean energy of the middle 80% of its filled states, over all its element's atoms, and its marks are the means around their 10% and 90% points. Its count includes its share of the bonds, so a formally empty shell has one too.", "Energies are from the Fermi level, and states are counted down to −12 eV, or −17 for Ti 3d. A shell may have gaps between its marks, so its centre is a mean and needn't be a level. Weight in a distant band can pull a mark far out, and the centre too.", "Densities of states are of both spins, and are converged to about 5%, except beside narrow peaks and in dips. Those at the Fermi level are averaged over about 0.1 eV, so beside a steep edge they take in its tail.", "The rest of the states lies in shells that aren't named, such as most elements' outer s, or in no orbital, as between the atoms. Most metals' empty p shells aren't projected on, so their neighbours' counts and shares take in part of that weight.", "These states are calculated without spin–orbit coupling, which would split Pt 5d."], "values": {"filled_shells": {"Ti 3d": {"electrons_per_atom": 2.7, "centre_eV": -2.99, "lower_mark_eV": -5.7, "upper_mark_eV": -0.8}, "Pd 4d": {"electrons_per_atom": 9.2, "centre_eV": -3.13, "lower_mark_eV": -5.5, "upper_mark_eV": -1.0}, "Pt 5d": {"electrons_per_atom": 9.0, "centre_eV": -3.52, "lower_mark_eV": -5.7, "upper_mark_eV": -1.0}}, "states_at_the_fermi_level_per_eV_per_atom": 0.65, "mean_states_per_eV_per_atom_in_ranges_from_the_fermi_level": {"−1.5 to 0 eV": 0.97, "−0.3 to 0 eV": 0.81, "0 to 0.3 eV": 0.59, "0 to 1.5 eV": 0.79}, "shares_at_the_fermi_level_percent": {"Pt 5d": 45, "Pd 4d": 29, "Ti 3d": 11, "the rest": 14}, "states_at_the_fermi_level_per_eV_per_atom_of_its_element": {"Ti 3d": 0.44, "Pd 4d": 0.57, "Pt 5d": 0.59}}, "structure": {"cell": {"a": 3.901, "b": 11.664, "c": 3.955}, "sites": [["Ti", "2a", 0, 0, 0], ["Pd", "4i", 0, 0.3387, 0], ["Pt", "2c", 0.5, 0, 0.5], ["Pt", "4j", 0, 0.164, 0.5]], "relaxed_in": "r²SCAN", "starting_structure": "a guess, made by putting other elements into another crystal's structure, and relaxing or resizing it with learned potentials"}, "ground_state": {"method": "r²SCAN", "program": "our DFT code", "energy_above_hull_meV_per_atom": 0, "magnetic_order": "none"}, "notes_on_the_results": {"notes": ["Within 1.5 eV of the Fermi level the density of states, per eV and atom and averaged over about 0.1 eV, is highest (1.59) at the upper end of that range. Within 1.5 eV of the Fermi level it is lowest (0.45) at +0.70 eV."]}, "run_times": {"this_property": ["Our DFT code, r²SCAN single point with density of states (6 atoms, 900 k-points, 5,508-point k-mesh for the density of states): 25 s on 16 vCPUs (AMD EPYC)."]}}